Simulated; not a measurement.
{"material": "Fm-3m CsF(100) on Fm-3m PbSe(100)", "family": "junctions of semiconductors and insulators", "design": {"substrate": "PbSe", "film": "CsF", "fit": 1}, "method": "One abrupt interface between two stoichiometric slabs in vacuum, at 0 K, with the film strained to the substrate. Indices are on the axes of each space group's standard setting. Each crystal was relaxed beforehand in r²SCAN+rVV10 in VASP. The learned potential PET-MAD ranked its faces and endings, and with D3 chose the arrangement, and but for magnetic metals and some other magnets set the film's thinning and inner displacements and each slab's far face, which DFT holds as they are. r²SCAN+rVV10 in our DFT code (PAW, 480 eV, dipole correction) relaxed up to 6 Å on each side of the interface, and the same atoms of each slab alone, for up to three pairs of endings. The values are those of the pair with the highest work of separation less the cost of its two cuts, which is the potential's less what the bare slabs gain in DFT. Band edges are those of the unstrained bulk crystals in HSE06, plus any spin–orbit shift, lined up by the atoms' potentials in each slab's middle, and followed to the interface along any field there. The spin–orbit shifts of PbSe are HSE06's own, on that build. They're how far the whole zone's edges move, against the mean potential, when the coupling is turned on. The spin–orbit shifts of CsF are from r²SCAN in VASP.", "check_against_measurements": {"summary": "The valence offsets were compared with published measurements on 103 pairs, whatever face was measured, and the conduction offsets on 40, many of them derived from measured gaps. They were 0.91 and 0.93 eV off (root mean square). Half of the valence offsets were within 0.38 eV, but 19 missed by over 1 eV, and the worst by 3.9 eV. Sorted afterwards, those with a face that is said to be made neutral by a partly filled plane, or with a warning of a field, did no better than predicting no change, and those with a gap of over 6 eV were about 1.2 eV off. The work and the dipole are unchecked. About a fifth of the library was added after this comparison: most of its magnets, ordered alloys and semimetals, every crystal of over 24 atoms, and those with Pr, Nd or a noble gas.", "properties": {"valence offset": {"bar": "missed, with a mean error in a change of 0.92 eV, against a bar of 0.35 and 1.76 for predicting no change", "least_change_taken_as_resolved": "0.95 eV"}, "conduction offset": {"bar": "missed, with a mean error in a change of 0.70 eV, against a bar of 0.35 and 1.42 for predicting no change", "least_change_taken_as_resolved": "0.95 eV"}}}, "known_limit": "Our DFT code often warns that a k-mesh, which is shifted off Γ, lacks the crystal's symmetry. For 107 bulk crystals with that warning, the HSE06 gaps were within 0.1 eV of VASP's. Its effect on the slabs is untested.", "warnings": ["Nothing tests how far the two crystals would react in time, or whether this interface could be grown. Other faces, endings or oxygen contents can give very different values."], "caution": "Some of these results are doubtful; see the notes after them.", "substrate": {"formula": "PbSe", "space_group": "Fm-3m", "lattice_lengths_A": [6.145, 6.145, 6.145], "face": "(100)", "cells_in_the_ending": 1, "outer_planes_before_relaxing": "PbSe, PbSe at 3.1 Å", "on_the_relaxed_bare_face": "each element's outermost atom lies at a depth of 0.0 Å for Se and 0.0 Å for Pb", "hse06_gap_eV": 0.15, "r2scan_rvv10_gap_without_spin_orbit_coupling_eV": 0.57, "spin_orbit_coupling_included": true, "bare_ionisation_energy_eV": 4.46, "bare_electron_affinity_eV": 4.3}, "film": {"formula": "CsF", "space_group": "Fm-3m", "lattice_lengths_A": [5.951, 5.951, 5.951], "face": "(100)", "cells_in_the_ending": 1, "outer_planes_before_relaxing": "CsF, CsF at 3.0 Å", "on_the_relaxed_bare_face": "each element's outermost atom lies at a depth of 0.0 Å for Cs and 0.1 Å for F", "note": "The lattice lengths are the unstrained crystal's, and the bare levels the strained film's.", "hse06_gap_eV": 7.35, "r2scan_rvv10_gap_without_spin_orbit_coupling_eV": 6.09, "spin_orbit_coupling_included": true, "bare_ionisation_energy_eV": 6.94, "bare_electron_affinity_eV": -0.41}, "fit": "1 cell of CsF(100) on 1 of PbSe(100), with [01-1] along [011], in 18.9 Å² and 30 atoms; the film is strained by +3.3% and +3.3% in the plane and −1.2% along its normal", "values": {"valence_offset_eV": -4.05, "conduction_offset_eV": 3.15, "work_of_separation_J_per_m2": 0.36, "shortest_distance_across_A": 3.07, "interface_dipole_eV": -1.57, "alignment": "straddling (type I), with the lower conduction edge in PbSe and the higher valence edge in PbSe"}, "standard_errors": {}, "definitions": {"valence_offset_eV": "The film's valence edge less the substrate's.", "conduction_offset_eV": "The film's conduction edge less the substrate's.", "work_of_separation_J_per_m2": "The energy to part the interface into two relaxed slabs, with the film still strained.", "shortest_distance_across_A": "The shortest distance between an atom of the substrate and one of the film.", "interface_dipole_eV": "How far joining raises the film's levels against the substrate's, from where a common vacuum level puts them."}, "search": ["the learned potential PET-MAD, with D3's dispersion, relaxed 32 placings, and has a work of separation of 0.35 J/m² for this one", "PbSe ends, before relaxing and in one cell of its face, in PbSe, PbSe at 3.1 Å", "CsF ends, before relaxing and in one cell of its face, in CsF, CsF at 3.0 Å"], "other_endings": [], "bonding": "shortest distance across 3.07 Å (F–Pb, the film's atom first); contacts within 1.17 times their covalent radii and 0.7 Å of both atoms' shortest: Cs–Se 5.3 per nm² at 3.42 Å", "structure": {"cell_A": [[4.345, 0.0, 0.0], [0.0, 4.345, 0.0], [0.0, 0.0, 56.0]], "symbols": "Pb Se Pb Se Pb Se Pb Se Pb Se Pb Se Pb Se Pb Se Cs F Cs F Cs F Cs F Cs F Cs F Cs F", "substrate_atoms": 16, "positions_from_the_learned_potential_A": [[2.17, 2.17, 6.83], [4.34, 4.34, 6.81], [4.34, 4.34, 9.7], [2.17, 2.17, 9.71], [2.17, 2.17, 12.91], [0.0, 0.0, 12.91], [0.0, 0.0, 15.99], [2.17, 2.17, 15.99], [2.17, 2.17, 19.06], [0.0, 0.0, 19.06], [0.0, 0.0, 22.13], [2.17, 2.17, 22.13], [2.18, 2.16, 25.26], [4.34, 4.33, 25.32], [0.05, 0.01, 28.36], [2.16, 2.15, 28.17], [2.29, 2.19, 49.19], [0.11, 0.01, 49.1], [0.12, 0.02, 46.23], [2.28, 2.19, 46.28], [2.29, 2.19, 43.28], [0.12, 0.01, 43.28], [0.12, 0.01, 40.34], [2.29, 2.19, 40.34], [2.29, 2.19, 37.4], [0.12, 0.01, 37.4], [0.1, 0.03, 34.46], [2.26, 2.22, 34.45], [2.27, 2.2, 31.56], [0.08, 0.02, 31.2]], "relaxed_positions_A": [[2.17, 2.17, 6.83], [4.34, 4.34, 6.81], [4.34, 4.34, 9.7], [2.17, 2.17, 9.71], [2.17, 2.17, 12.91], [0.0, 0.0, 12.91], [0.0, 0.0, 15.99], [2.17, 2.17, 15.99], [2.17, 2.17, 19.06], [0.0, 0.0, 19.06], [0.0, 0.0, 22.13], [2.17, 2.17, 22.13], [2.18, 2.17, 25.24], [4.34, 4.34, 25.32], [0.05, 0.01, 28.29], [2.15, 2.16, 28.15], [2.29, 2.2, 49.19], [0.11, 0.02, 49.1], [0.12, 0.03, 46.23], [2.28, 2.2, 46.28], [2.29, 2.2, 43.28], [0.12, 0.02, 43.28], [0.12, 0.02, 40.34], [2.29, 2.2, 40.34], [2.29, 2.2, 37.4], [0.12, 0.02, 37.4], [0.1, 0.04, 34.43], [2.27, 2.22, 34.49], [2.28, 2.21, 31.57], [0.1, 0.03, 31.36]], "largest_force_eV_per_A": 0.034}, "notes_on_the_results": {"warnings": ["Spin–orbit coupling may close or invert PbSe's gap, so its edges may be out by a few tenths of an eV.", "The comparison with measurements had no search of the whole zone, and took every spin–orbit shift from r²SCAN, so it doesn't test how the edges of PbSe are found here."]}, "run_times": ["structure search with the learned potential PET-MAD and D3 (30 atoms): 57 s on 16 vCPUs (AMD EPYC).", "r²SCAN+rVV10 potentials and edges of a bulk crystal in our DFT code, 2 runs (2 atoms): 4 to 6 s each on 16 vCPUs (AMD EPYC).", "HSE06 band edges of a bulk crystal in our DFT code, 2 runs (2 atoms): 6 s each on 16 vCPUs (AMD EPYC).", "r²SCAN+rVV10 relaxation of a slab in our DFT code, 3 runs (14 to 30 atoms): 13 to 74 s each on 16 vCPUs (AMD EPYC, Intel Xeon).", "r²SCAN+rVV10 single point of a slab in our DFT code, 3 runs (14 to 30 atoms): 9 to 32 s each on 16 vCPUs (AMD EPYC).", "HSE06 band edges of PbSe, at listed points and over the zone, in our DFT code (2 atoms): 9 s on 16 vCPUs (Intel Xeon).", "HSE06 band edges of PbSe over the zone, without and with spin–orbit coupling, each started from r²SCAN, in our DFT code (2 atoms): 41 s on 16 vCPUs (Intel Xeon).", "HSE06 band edges of CsF, at listed points and over the zone, in our DFT code (2 atoms): 7 s on 16 vCPUs (Intel Xeon)."]}